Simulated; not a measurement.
{"series": "Pairs of Al on a site of Sn with a defect on a site of Sn in rutile SnO2, at the charge -2", "what_changes": "the partner", "about": "These values are gathered from the members' own records, and the series may have further members that aren't given here. A pair of members is compared in the methods that have both. The methods disagree on it if two put it in opposite orders, each by more than any stated margin, and it's otherwise too close to tell if one is within that margin. Signs are counted likewise. A percentage is null where the mean size is within the margin. Agreement between methods doesn't show that they're right.", "quantities": [{"quantity": "the relaxation volume with the Fermi level tied to the valence band's edge, in Å³", "methods_and_checks": ["Plane-wave PAW DFT, from supercells' stresses, with each method on its own lattice. Against measurements, and as a share of their mean size, HSE06 missed the volumes of 12 dopants in Si, Ge, GaAs and diamond by 20% on average, the pressure shifts of 16 levels in Si, Ge, GaAs and InP by 19%, and the traceless dipoles of 6 defects in Si and diamond by 26%, with every clear sign right. Most of those levels' shifts are largely the band's own. No other host was checked, and so no oxide or nitride."], "members": [{"member": "Al on a site of Sn", "note": "In the search this pair lay above its separated parts at every Fermi level, so it isn't bound, and would last only while they can't move.", "HSE06": -13.9, "DD-r²SCAN": -13.5, "r²SCAN": -14.4, "HSEsol": -13.7}, {"member": "Ga on a site of Sn", "note": "In the search this pair lay above its separated parts at every Fermi level, so it isn't bound, and would last only while they can't move.", "HSE06": -10.6, "DD-r²SCAN": -10.4, "r²SCAN": -11.1}, {"member": "In on a site of Sn", "note": "In the search this pair lay above its separated parts at every Fermi level, so it isn't bound, and would last only while they can't move.", "HSE06": -2.2, "DD-r²SCAN": -2.1, "r²SCAN": -2.5}, {"member": "Zn on a site of Sn", "HSE06": -4.5, "DD-r²SCAN": -4.5, "r²SCAN": -5.5}], "agreement": {"margin": 0.7, "all methods": {"on_each_member's_sign": {"agree": 4, "disagree": 0}, "on_each_pair's_order": {"agree": 6, "disagree": 0}}, "DD-r²SCAN against HSE06": {"on_each_member's_sign": {"agree": 4, "disagree": 0}, "on_each_pair's_order": {"agree": 6, "disagree": 0}, "mean_difference": 0.175, "mean_absolute_difference_as_percent_of_the_mean_size": 2.2, "mean_absolute_difference_in_changes_between_members_as_percent_of_their_mean_size": 3.2}, "r²SCAN against HSE06": {"on_each_member's_sign": {"agree": 4, "disagree": 0}, "on_each_pair's_order": {"agree": 6, "disagree": 0}, "mean_difference": -0.575, "mean_absolute_difference_as_percent_of_the_mean_size": 7.4, "mean_absolute_difference_in_changes_between_members_as_percent_of_their_mean_size": 5.1}}}]}